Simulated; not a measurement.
{"material": "Fd-3m Si(111) on Pmn2₁ Ag₃PSe₄(010)", "family": "junctions of semiconductors and insulators", "design": {"substrate": "Ag3PSe4", "film": "Si", "fit": 1}, "method": "One abrupt interface between two stoichiometric slabs in vacuum, at 0 K, with the film strained to the substrate. Indices are on the axes of each space group's standard setting. Each crystal was relaxed beforehand in r²SCAN+rVV10 in VASP. The learned potential PET-MAD ranked its faces and endings, and with D3 chose the arrangement, and but for magnetic metals and some other magnets set the film's thinning and inner displacements and each slab's far face, which DFT holds as they are. r²SCAN+rVV10 in our DFT code (PAW, 480 eV, dipole correction) relaxed up to 6 Å on each side of the interface, and the same atoms of each slab alone, for up to three pairs of endings. The values are those of the pair with the highest work of separation less the cost of its two cuts, which is the potential's less what the bare slabs gain in DFT. A bare slab of diamond, Si, Ge or SiC is then run again, as a single point, from parallel and opposed spins on its atoms that lack a fourth neighbour. If that lowers it by over 0.02 J/m², the joined cell is run from the same start. A cell that spin lowers by over 0.005 J/m², and leaves with a force of over 0.3 eV/Å, is relaxed again with it, and each cell's lowest state counts. That is done for the first pair of endings, and for any other that trails it by less than the first's bare slabs gain plus 0.15 J/m², and their ranking then counts each joined cell's gain too. Band edges are those of the unstrained bulk crystals in HSE06, plus any spin–orbit shift, lined up by the atoms' potentials in each slab's middle, and followed to the interface along any field there. The spin–orbit shifts of Ag₃PSe₄ are from r²SCAN in VASP.", "check_against_measurements": {"summary": "The valence offsets were compared with published measurements on 103 pairs, whatever face was measured, and the conduction offsets on 40, many of them derived from measured gaps. They were 0.91 and 0.93 eV off (root mean square). Half of the valence offsets were within 0.38 eV, but 19 missed by over 1 eV, and the worst by 3.9 eV. Sorted afterwards, those with a face that is said to be made neutral by a partly filled plane, or with a warning of a field, did no better than predicting no change, and those with a gap of over 6 eV were about 1.2 eV off. The work and the dipole are unchecked. About a fifth of the library was added after this comparison: most of its magnets, ordered alloys and semimetals, every crystal of over 24 atoms, and those with Pr, Nd or a noble gas.", "properties": {"valence offset": {"bar": "missed, with a mean error in a change of 0.92 eV, against a bar of 0.35 and 1.76 for predicting no change", "least_change_taken_as_resolved": "0.95 eV"}, "conduction offset": {"bar": "missed, with a mean error in a change of 0.70 eV, against a bar of 0.35 and 1.42 for predicting no change", "least_change_taken_as_resolved": "0.95 eV"}}}, "known_limit": "Our DFT code often warns that a k-mesh, which is shifted off Γ, lacks the crystal's symmetry. For 107 bulk crystals with that warning, the HSE06 gaps were within 0.1 eV of VASP's. Its effect on the slabs is untested.", "warnings": ["Nothing tests how far the two crystals would react in time, or whether this interface could be grown. Other faces, endings or oxygen contents can give very different values."], "caution": "Some of these results are doubtful; see the notes after them.", "substrate": {"formula": "Ag3PSe4", "space_group": "Pmn2_1", "lattice_lengths_A": [7.972, 7.166, 6.817], "face": "(010)", "cells_in_the_ending": 1, "outer_planes_before_relaxing": "Se₂, Ag₂ at 0.3 Å, PSe at 1.1 Å, Ag at 1.4 Å", "on_the_relaxed_bare_face": "each element's outermost atom lies at a depth of 0.0 Å for Se, 1.1 Å for Ag and 1.2 Å for P", "hse06_gap_eV": 1.33, "r2scan_rvv10_gap_without_spin_orbit_coupling_eV": 0.7, "spin_orbit_coupling_included": true, "bare_ionisation_energy_eV": 5.78, "bare_electron_affinity_eV": 4.45}, "film": {"formula": "Si", "space_group": "Fd-3m", "lattice_lengths_A": [5.431, 5.431, 5.431], "face": "(111)", "cells_in_the_ending": 1, "outer_planes_before_relaxing": "Si, Si at 0.8 Å", "note": "The lattice lengths are the unstrained crystal's, and the bare levels the strained film's.", "hse06_gap_eV": 1.12, "r2scan_rvv10_gap_without_spin_orbit_coupling_eV": 0.72, "spin_orbit_coupling_included": false, "bare_ionisation_energy_eV": 5.32, "bare_electron_affinity_eV": 4.2}, "fit": "4 cells of Si(111) on 1 of Ag₃PSe₄(010), with [1-21] along [001], in 54.3 Å² and 132 atoms; the film is strained by +3.8% and +2.5% in the plane and −1.3% along its normal", "values": {"valence_offset_eV": 0.17, "conduction_offset_eV": -0.04, "work_of_separation_J_per_m2": 1.42, "shortest_distance_across_A": 2.28, "interface_dipole_eV": -0.29, "alignment": "between types I and II, as the two conduction edges are nearly level"}, "standard_errors": {}, "definitions": {"valence_offset_eV": "The film's valence edge less the substrate's.", "conduction_offset_eV": "The film's conduction edge less the substrate's.", "work_of_separation_J_per_m2": "The energy to part the interface into two relaxed slabs, with the film still strained.", "shortest_distance_across_A": "The shortest distance between an atom of the substrate and one of the film.", "interface_dipole_eV": "How far joining raises the film's levels against the substrate's, from where a common vacuum level puts them."}, "search": ["the learned potential PET-MAD, with D3's dispersion, relaxed 32 placings, and has a work of separation of 1.45 J/m² for this one", "Ag₃PSe₄ ends, before relaxing and in one cell of its face, in Se₂, Ag₂ at 0.3 Å, PSe at 1.1 Å, Ag at 1.4 Å", "Si ends, before relaxing and in one cell of its face, in Si, Si at 0.8 Å", "the far face of Si, away from the interface, is capped with hydrogen, which the count of atoms includes"], "other_endings": [], "bonding": "shortest distance across 2.28 Å (Si–Se, the film's atom first); contacts within 1.17 times their covalent radii and 0.7 Å of both atoms' shortest: Si–Se 5.5 per nm² at 2.28–2.39 Å, Si–Ag 3.7 per nm² at 2.62 Å", "structure": {"cell_A": [[6.817, 0.0, 0.0], [0.0, 7.972, 0.0], [0.0, 0.0, 67.2]], "symbols": "Se Se Ag Ag Se P Ag Se Se Ag P Se Ag Ag Se Se Se Se Ag Ag Se P Ag Se Se Ag P Se Ag Ag Se Se Se Se Ag Ag Se P Ag Se Se Ag P Se Ag Ag Se Se Se Se Ag Ag Se P Ag Se Se Ag P Se Ag Ag Se Se Si Si Si Si Si Si Si Si Si Si Si Si Si Si Si Si H Si Si Si Si Si Si Si Si Si Si Si Si Si Si Si Si H Si Si Si Si Si Si Si Si Si Si Si Si Si Si Si Si H Si Si Si Si Si Si Si Si Si Si Si Si Si Si Si Si H", "substrate_atoms": 64, "positions_from_the_learned_potential_A": [[3.83, 1.78, 7.33], [3.83, 6.2, 7.33], [6.08, 2.12, 8.48], [6.08, 5.84, 8.47], [0.91, 7.96, 8.32], [3.14, 0.0, 8.48], [3.67, 3.99, 8.84], [0.8, 3.98, 9.37], [4.06, 0.0, 10.54], [6.8, 7.97, 10.81], [6.62, 3.99, 11.35], [4.39, 3.98, 11.37], [3.01, 1.81, 12.1], [3.01, 6.17, 12.1], [0.47, 2.17, 12.43], [0.47, 5.8, 12.43], [3.88, 1.82, 14.64], [3.88, 6.16, 14.64], [6.42, 2.18, 14.97], [6.42, 5.79, 14.97], [0.98, 0.0, 15.71], [3.2, 0.0, 15.76], [3.41, 3.99, 16.08], [0.72, 3.99, 16.46], [4.13, 0.0, 17.78], [6.81, 0.0, 18.15], [6.6, 3.99, 18.48], [4.38, 3.99, 18.52], [3.01, 1.81, 19.27], [3.01, 6.17, 19.27], [0.47, 2.17, 19.59], [0.47, 5.8, 19.59], [3.88, 1.82, 21.8], [3.88, 6.16, 21.8], [6.42, 2.18, 22.13], [6.42, 5.79, 22.13], [0.98, 0.0, 22.88], [3.2, 0.0, 22.92], [3.41, 3.99, 23.25], [0.72, 3.99, 23.62], [4.13, 0.0, 24.94], [6.81, 0.0, 25.32], [6.6, 3.99, 25.64], [4.38, 3.99, 25.68], [3.01, 1.81, 26.43], [3.01, 6.17, 26.43], [0.47, 2.17, 26.76], [0.47, 5.8, 26.76], [3.88, 1.82, 28.97], [3.88, 6.16, 28.97], [6.42, 2.18, 29.3], [6.42, 5.79, 29.3], [0.95, 7.97, 29.8], [3.17, 7.97, 30.04], [3.98, 3.99, 30.65], [0.83, 3.99, 30.87], [3.92, 7.96, 32.07], [6.79, 7.97, 32.14], [5.96, 3.98, 32.31], [3.03, 3.98, 33.78], [2.28, 1.41, 33.7], [2.27, 6.56, 33.71], [6.42, 2.09, 33.69], [6.41, 5.88, 33.7], [0.63, 0.0, 58.37], [1.76, 2.0, 57.66], [1.75, 1.99, 55.31], [2.88, 7.97, 54.57], [2.87, 7.97, 52.22], [0.6, 7.97, 51.48], [0.6, 7.97, 49.12], [1.73, 1.99, 48.38], [1.74, 1.99, 46.02], [2.87, 7.97, 45.28], [2.87, 7.97, 42.93], [0.6, 7.97, 42.19], [0.58, 7.97, 39.83], [1.72, 1.99, 39.11], [1.71, 1.98, 36.76], [2.77, 7.97, 35.89], [0.63, 0.01, 59.87], [0.63, 3.99, 58.37], [1.76, 5.98, 57.66], [1.75, 5.98, 55.31], [2.88, 3.98, 54.57], [2.87, 3.98, 52.22], [0.6, 3.98, 51.48], [0.6, 3.98, 49.12], [1.73, 5.98, 48.38], [1.74, 5.98, 46.02], [2.87, 3.98, 45.28], [2.87, 3.98, 42.93], [0.6, 3.98, 42.19], [0.6, 3.98, 39.84], [1.72, 5.98, 39.11], [1.71, 5.99, 36.76], [2.82, 3.98, 36.03], [0.63, 3.99, 59.87], [4.04, 2.0, 58.37], [5.16, 3.99, 57.66], [5.16, 3.98, 55.31], [6.29, 1.99, 54.57], [6.28, 1.99, 52.22], [4.0, 1.99, 51.48], [4.01, 1.99, 49.12], [5.14, 3.98, 48.38], [5.15, 3.98, 46.02], [6.28, 1.99, 45.28], [6.28, 1.99, 42.93], [4.0, 1.99, 42.19], [4.0, 1.98, 39.83], [5.14, 3.98, 39.12], [5.08, 3.98, 36.78], [6.24, 2.02, 36.05], [4.04, 2.0, 59.87], [4.04, 5.98, 58.37], [5.16, 0.0, 57.66], [5.16, 7.97, 55.31], [6.29, 5.98, 54.57], [6.28, 5.98, 52.22], [4.0, 5.98, 51.48], [4.01, 5.98, 49.12], [5.14, 7.97, 48.38], [5.15, 7.97, 46.02], [6.28, 5.98, 45.28], [6.28, 5.98, 42.93], [4.0, 5.98, 42.19], [4.0, 5.98, 39.83], [5.12, 7.97, 39.04], [5.04, 7.97, 36.64], [6.24, 5.94, 36.05], [4.04, 5.99, 59.87]], "relaxed_positions_A": [[3.83, 1.78, 7.33], [3.83, 6.2, 7.33], [6.08, 2.12, 8.48], [6.08, 5.84, 8.47], [0.91, 7.96, 8.32], [3.14, 0.0, 8.48], [3.67, 3.99, 8.84], [0.8, 3.98, 9.37], [4.06, 0.0, 10.54], [6.8, 7.97, 10.81], [6.62, 3.99, 11.35], [4.39, 3.98, 11.37], [3.01, 1.81, 12.1], [3.01, 6.17, 12.1], [0.47, 2.17, 12.43], [0.47, 5.8, 12.43], [3.88, 1.82, 14.64], [3.88, 6.16, 14.64], [6.42, 2.18, 14.97], [6.42, 5.79, 14.97], [0.98, 0.0, 15.71], [3.2, 0.0, 15.76], [3.41, 3.99, 16.08], [0.72, 3.99, 16.46], [4.13, 0.0, 17.78], [6.81, 0.0, 18.15], [6.6, 3.99, 18.48], [4.38, 3.99, 18.52], [3.01, 1.81, 19.27], [3.01, 6.17, 19.27], [0.47, 2.17, 19.59], [0.47, 5.8, 19.59], [3.88, 1.82, 21.8], [3.88, 6.16, 21.8], [6.42, 2.18, 22.13], [6.42, 5.79, 22.13], [0.98, 0.0, 22.88], [3.2, 0.0, 22.92], [3.41, 3.99, 23.25], [0.72, 3.99, 23.62], [4.13, 0.0, 24.94], [6.81, 0.0, 25.32], [6.6, 3.99, 25.64], [4.38, 3.99, 25.68], [3.01, 1.81, 26.43], [3.01, 6.17, 26.43], [0.47, 2.17, 26.76], [0.47, 5.8, 26.76], [3.88, 1.82, 28.97], [3.88, 6.16, 28.97], [6.42, 2.18, 29.3], [6.42, 5.79, 29.3], [0.97, 7.97, 29.77], [3.19, 7.97, 30.03], [3.91, 3.99, 30.67], [0.82, 3.99, 30.88], [3.92, 7.97, 32.06], [6.73, 7.97, 32.09], [5.94, 3.98, 32.35], [3.08, 3.99, 33.8], [2.31, 1.4, 33.7], [2.3, 6.57, 33.7], [6.46, 2.09, 33.69], [6.45, 5.88, 33.69], [0.6, 0.0, 58.41], [1.72, 2.0, 57.7], [1.72, 1.99, 55.35], [2.85, 7.97, 54.61], [2.84, 7.97, 52.26], [0.56, 7.97, 51.52], [0.57, 7.97, 49.16], [1.7, 1.99, 48.42], [1.71, 1.99, 46.06], [2.84, 7.97, 45.32], [2.84, 7.97, 42.97], [0.56, 7.97, 42.23], [0.56, 7.97, 39.87], [1.69, 1.99, 39.14], [1.7, 1.96, 36.79], [2.75, 7.97, 35.86], [0.6, 0.01, 59.91], [0.6, 3.99, 58.41], [1.72, 5.98, 57.7], [1.72, 5.98, 55.35], [2.85, 3.99, 54.61], [2.84, 3.98, 52.26], [0.56, 3.98, 51.52], [0.57, 3.98, 49.16], [1.7, 5.98, 48.42], [1.71, 5.98, 46.06], [2.84, 3.98, 45.32], [2.84, 3.98, 42.97], [0.56, 3.98, 42.23], [0.57, 3.98, 39.89], [1.69, 5.98, 39.14], [1.7, 6.0, 36.79], [2.8, 3.98, 36.06], [0.6, 3.99, 59.91], [4.0, 2.0, 58.41], [5.13, 3.99, 57.7], [5.13, 3.99, 55.35], [6.26, 1.99, 54.61], [6.25, 1.99, 52.26], [3.97, 1.99, 51.52], [3.98, 1.99, 49.16], [5.11, 3.98, 48.42], [5.12, 3.98, 46.06], [6.25, 1.99, 45.32], [6.25, 1.99, 42.97], [3.97, 1.99, 42.23], [3.98, 1.98, 39.86], [5.12, 3.98, 39.15], [5.06, 3.98, 36.8], [6.23, 2.02, 36.07], [4.01, 2.0, 59.91], [4.0, 5.98, 58.41], [5.13, 0.0, 57.7], [5.13, 7.97, 55.35], [6.26, 5.98, 54.61], [6.25, 5.98, 52.26], [3.97, 5.98, 51.52], [3.98, 5.98, 49.16], [5.11, 7.97, 48.42], [5.12, 7.97, 46.06], [6.25, 5.98, 45.32], [6.25, 5.98, 42.97], [3.97, 5.98, 42.23], [3.98, 5.99, 39.86], [5.11, 7.97, 39.06], [5.02, 7.97, 36.65], [6.23, 5.94, 36.07], [4.01, 5.99, 59.91]], "largest_force_eV_per_A": 0.021}, "spins_of_the_dangling_bonds": ["from a start with opposed spins, and in our DFT code's spheres, the 4 atoms with dangling bonds on Si's joining face keep 0.24 µB, of both signs, when it's bare, and next to none in the joined cell", "spin on the dangling bonds of its joining face lowers Si's bare slab by 0.19 J/m², once it's relaxed again", "starting the dangling bonds with spin lowers the joined cell by next to nothing"], "notes_on_the_results": {"warnings": ["Alone, the slab of Si isn't fully reconstructed, and only its spins keep states out of the depths of its gap. Its bare levels, the dipole and the work may therefore be far from a real surface's, and so may the line-up where the crystals hardly bond.", "The joined cell has rearranged, moving an atom of Se in Ag₃PSe₄ by 1.6 Å, and another search could end elsewhere.", "The crystals have begun to react or mix, and the values include that. These atoms have lost at least half of their shortest bonds to their own crystal, and are bonded to the other: 1 Se of Ag₃PSe₄ (from P to Si).", "The dangling bonds' spins were started only in the collinear ways that the method names, on structures that were found without them. r²SCAN often favours magnetism too much, and the real face may have none."]}, "run_times": ["structure search with the learned potential PET-MAD and D3 (132 atoms): 417 s on 16 vCPUs (AMD EPYC).", "r²SCAN+rVV10 potentials and edges of a bulk crystal in our DFT code, 2 runs (2 to 16 atoms): 5 to 12 s each on 16 vCPUs (AMD EPYC, Intel Xeon).", "HSE06 band edges of a bulk crystal in our DFT code, 2 runs (2 to 16 atoms): 6 to 16 s each on 16 vCPUs (AMD EPYC, Intel Xeon).", "r²SCAN+rVV10 relaxation of a slab in our DFT code, 3 runs (64 to 132 atoms): 72 to 493 s each on 16 vCPUs (Intel Xeon).", "r²SCAN+rVV10 single point of a slab in our DFT code, 3 runs (64 to 132 atoms): 63 to 410 s each on 16 vCPUs (Intel Xeon).", "r²SCAN+rVV10 single point of a slab, from further starts of its spins, in our DFT code, 3 runs (68 atoms): 51 to 61 s each on 16 vCPUs (AMD EPYC).", "r²SCAN+rVV10 relaxation of a slab, from further starts of its spins, in our DFT code (68 atoms): 223 s on 16 vCPUs (Intel Xeon).", "r²SCAN+rVV10 single point of a slab, from further starts of its spins, in our DFT code (132 atoms): 965 s on 60 vCPUs (Intel Xeon).", "HSE06 band edges of Ag₃PSe₄, at listed points and over the zone, in our DFT code (16 atoms): 34 s on 16 vCPUs (Intel Xeon).", "HSE06 band edges of Si, at listed points and over the zone, in our DFT code (2 atoms): 7 s on 16 vCPUs (AMD EPYC)."]}